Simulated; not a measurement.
{"formula": "Sr2Ru7O18", "space_group": "P-1", "property": "altermagnetism and spin splitting", "method": {"name": "r²SCAN", "program": "dft", "known_error": "Its classing of a given order agreed with a second analysis for all 137 antiferromagnets in our tests, so it is as sure as the calculated order and structure."}, "notes": ["These values belong to the calculated collinear order, which may well not be the real one, and another order would have others.", "The remaining notes are on the crystal's structure and ground state.", "r²SCAN can choose the wrong magnetic order, or give one to a crystal that really has none."], "caution": "The crystal's structure or ground state is in some doubt; see the notes after the results.", "structure": {"cell": {"a": 6.665, "b": 7.048, "c": 7.538, "alpha": 92.39, "beta": 95.24, "gamma": 115.94}, "sites": [["Sr", "2i", 0.3148, 0.6826, 0.1046], ["Ru", "1a", 0, 0, 0], ["Ru", "2i", 0.1702, 0.3813, 0.6955], ["Ru", "2i", 0.2056, 0.8781, 0.6891], ["Ru", "2i", 0.387, 0.2803, 0.3831], ["O", "2i", 0.0637, 0.2723, 0.916], ["O", "2i", 0.0911, 0.7616, 0.4537], ["O", "2i", 0.0917, 0.1295, 0.2508], ["O", "2i", 0.1043, 0.6058, 0.7832], ["O", "2i", 0.2831, 0.1682, 0.6099], ["O", "2i", 0.287, 0.0111, 0.9305], ["O", "2i", 0.32, 0.5159, 0.4769], ["O", "2i", 0.4835, 0.5509, 0.8109], ["O", "2i", 0.4969, 0.0838, 0.3238]], "relaxed_in": "r²SCAN", "starting_structure": "a guess, made by putting other elements into another crystal's structure, and relaxing or resizing it with learned potentials"}, "values": {"is_altermagnet": false, "largest_spin_moment_within_a_sphere_μB": 1.25}, "ground_state": {"method": "r²SCAN", "program": "dft", "energy_above_hull_meV_per_atom": 15, "magnetic_order": "antiferromagnetic", "kind_of_order_is_decided_in_this_method": false}, "notes_on_the_results": {"notes": ["In the calculated order, spins are parallel out to 3.00 Å, and opposed in all of the Ru2–Ru4 pairs at 3.09 Å and in all of the Ru1–Ru3 pairs at 3.09 Å. An element's sites are numbered as they come in the structure. The real crystal's pattern can be another.", "It isn't an altermagnet, since a translation takes one spin's atoms to the other's, which makes the two spins' bands the same at every k-point. None of the orders that were searched is one.", "The remaining notes are on the crystal's structure and ground state.", "The magnetic order is undecided, since the lowest states are too close to rank with confidence.", "Against the structure on which the magnetic orders were first compared, the lowest one's relaxation strains the crystal by up to 1.9% and shifts atoms by up to 0.10 Å.", "Without a U, the gap in r²SCAN of a compound with moments on an open d shell can be several times too narrow.", "The ground state leaves out spin–orbit coupling, which is strong on Ru, and can change or remove the moments, and with them the order and any gap."]}}